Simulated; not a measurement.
{"property": "nucleation of a metal on a surface: a small cluster, flat against heaped", "metal": "Ti", "atoms": 2, "substrate": "monolayer MoSe₂", "series": ["Ti clusters on monolayer MoSe₂, by the number of atoms", "Clusters of 2 atoms on monolayer MoSe₂, by the metal", "Clusters of 2 Ti atoms, by the substrate"], "slab": "It's one free-standing layer. Its cell has 48 atoms.", "method": "Plane-wave PAW DFT, with a dipole correction, a 2×2 k-mesh and 0.03 eV of Gaussian smearing, from which the energies are extrapolated to none. r²SCAN+rVV10 (cutoff 450 eV) chose the structures. PBEsol (420 eV) and rev-vdW-DF2 (420 eV) relaxed those again wherever they give a value, with no wider search. Each of these has its own lattice constant. HSE06+D3(BJ) (420 eV) gives single points on r²SCAN+rVV10's structures. In the DFT code each final energy had a search for lower electronic states with collinear spins, which doesn't try every magnetic order. There is no spin–orbit, zero-point or thermal term, and no vibrations were calculated. The free atom is in each method's lowest state, which needn't be the real atom's.", "search": "The learned potentials PET-MAD-S v1.6.0 and PET-OMat-S v1.0.0 (with D3) and a third one relaxed 350 random, grown and altered starts, and any that split or came within 4.3 Å of its periodic image was dropped. r²SCAN+rVV10 at 450 eV on a 1×1 k-mesh shifted off Γ began to relax 14 of their low structures, and went on with 8, of which 2 had the full settings. A potential also chose some of the relaxations' steps, but every structure here ends on DFT's own forces (at most 0.06 eV/Å, or 0.08 in the other relaxed methods).", "definitions": "A cluster is heaped if an atom sits on top of others, or stands over 1.2 Å above one and clearly further from the slab, so an upright one counts. Any other is called flat, and can be tilted, puckered or even three-dimensional. Either may be a saddle. One under which a bond of the slab has parted counts apart, as reacted. Reactions, alloying and defects weren't searched for. But for their difference, the energies are of the lower of flat and heaped, and a positive binding is a gain.", "known_errors": "This method missed our own marks against measurements. In r²SCAN+rVV10, dimers' binding on metals had a median error of 47% (0.09 eV; always guessing the measured median gives 34%), too strong in 6 of 14, with the right sign in 10 of 11 changes over 0.1 eV. Lone atoms' binding, nearly all on metals, had a median error of 26% (0.53 eV; always guessing the measured median gives 15%), too strong in 21 of 26, with the right sign in 48 of 62 changes over 0.1 eV. Whether the flat cluster of six is the lower gave the observed wetting in 50 of 59 pairs, and wrongly said 'wets' in 9 and 'does not wet' in 0, while guessing that metals alone are wetted gets 50. No nitride, silica or passivated face was among these. A search of twice the effort from another seed, on 25 random pairs of this sort, ended over 0.1 eV lower for 8 of 129 structures and as much higher for 1 (by at most 1.2 eV, or 11% of that one's binding against free atoms). It found 6 forms that the first hadn't, and missed 3. With a denser mesh (and a metal one layer thicker) or a wider sheet, the binding per atom of 12 clusters of four against free atoms moved by at most 0.09 eV (2%). Heaped less flat moved by at most 0.11 eV (10% of its mean size), but for one case whose new search missed the lowest heap, by 2.0 eV.", "energies_eV": {"binding per atom, against lone adatoms": {"r²SCAN+rVV10": 0.4, "HSE06+D3(BJ)": 0.35}, "binding of the last atom, against a lone adatom": {"r²SCAN+rVV10": 0.8, "HSE06+D3(BJ)": 0.69}, "energy per atom over the bulk metal": {"r²SCAN+rVV10": 2.51, "PBEsol": 2.64, "rev-vdW-DF2": 2.59}, "binding per atom, against free atoms": {"r²SCAN+rVV10": 2.37, "PBEsol": 3.18, "rev-vdW-DF2": 2.79, "HSE06+D3(BJ)": 2.37}}, "agreement_on_the_sign": {"binding per atom, against lone adatoms": "all 4 methods agree"}, "forms_not_found": {"heaped": "Of the heaped structures that r²SCAN+rVV10 followed, 8 became flat."}, "structures_in_r²SCAN+rVV10": {"surface_cell_ang": [[13.22, 0.0], [6.61, 11.44]], "flat": {"shape": "a line", "raised_atoms": 0, "distances_between_neighbours_ang": [2.91], "each_atom's_nearest_in_the_slab_ang": ["Se 2.41, Se 2.46, Se 2.64", "Se 2.39, Se 2.46, Se 2.62"], "heights_over_the_clean_slab's_highest_atom_but_H_ang": [1.58, 1.58], "largest_move_of_a_slab_atom_but_H_ang": 0.3, "bader_charge_e": 1.81, "atoms'_Hirshfeld_moments_muB": [1.8, -1.3], "moment_of_the_cell_muB": 0.0, "highest_filled_and_lowest_empty_level_on_the_mesh_from_the_vacuum_eV": [-3.75, -3.41], "binding_within_the_cluster_lifted_off_and_frozen_eV": 1.21, "binding_of_that_frozen_cluster_to_the_slab_eV": 3.52, "distance_to_its_periodic_image_ang": 10.3, "atoms_from_its_middle_ang": ["Ti -0.74 -1.25 0.00", "Ti 0.74 1.25 0.00"], "nearest_slab_atoms_ang": ["Se 1.11 -0.64 -1.41", "Se -0.86 2.38 -1.49", "Se -2.50 -0.50 -1.54", "Se 2.57 2.33 -1.53", "Se -0.77 -3.38 -1.56", "Mo 0.86 1.35 -3.17", "Mo -0.80 -1.43 -3.23"]}}, "states_in_HSE06+D3(BJ)": {"flat": {"moment_of_the_cell_muB": 0.0, "highest_filled_and_lowest_empty_level_on_the_mesh_from_the_vacuum_eV": [-3.74, -3.11]}, "clean slab": {"band_edges_from_the_vacuum_on_a_3x3_mesh_through_Gamma_eV": [-5.72, -3.81]}}, "lone_adatom": {"binding_against_the_free_atom_eV": {"r²SCAN+rVV10": 1.97, "HSE06+D3(BJ)": 2.03}, "in_r²SCAN+rVV10": {"each_atom's_nearest_in_the_slab_ang": ["Se 2.49, Se 2.49, Se 2.54"], "heights_over_the_clean_slab's_highest_atom_but_H_ang": [1.58], "largest_move_of_a_slab_atom_but_H_ang": 0.13, "bader_charge_e": 1.0, "atoms'_Hirshfeld_moments_muB": [2.3], "moment_of_the_cell_muB": 4.0, "highest_filled_and_lowest_empty_level_on_the_mesh_from_the_vacuum_eV": [-3.73, -3.44]}}, "free_atom's_unpaired_electrons": {"r²SCAN+rVV10": 4.0, "PBEsol": 4.0, "rev-vdW-DF2": 3.5, "HSE06+D3(BJ)": 2.0}, "bulk_metal_cohesive_energy_eV": {"r²SCAN+rVV10": 4.87, "PBEsol": 5.82, "rev-vdW-DF2": 5.38}, "clean_slab_in_r²SCAN+rVV10": {"band_edges_from_the_vacuum_on_a_3x3_mesh_through_Gamma_eV": [-5.58, -4.01]}, "run_times": ["relaxations with a learned potential, and not DFT, 6 runs (49 to 50 atoms): 1 to 10 s each on one shared H100.", "search for a cluster's structures on the learned potential PET-MAD-S v1.6.0, 2 runs (49 to 50 atoms): 59 to 217 s each on 8 vCPUs (AMD EPYC, Intel Xeon).", "search for a cluster's structures on the learned potential PET-OMat-S v1.0.0, 2 runs (49 to 50 atoms): 51 to 114 s each on 8 vCPUs (Intel Xeon).", "r²SCAN+rVV10 points of a first look at a cluster, in the DFT code, 6 runs (49 to 50 atoms): 254 to 518 s each on 8 vCPUs (AMD EPYC, AMD EPYC 9755, Intel Xeon).", "r²SCAN+rVV10 points of a first look at a cluster (first steps chosen on PET-MAD-S v1.6.0, corrected to them), in the DFT code, 6 runs (49 to 50 atoms): 221 to 480 s each on 8 vCPUs (AMD EPYC, AMD EPYC 9755).", "r²SCAN+rVV10 points of a first look at a cluster (first steps chosen on PET-OMat-S v1.0.0, corrected to them), in the DFT code, 8 runs (49 to 50 atoms): 182 to 801 s each on 8 vCPUs (AMD EPYC, AMD EPYC 9755, Intel Xeon).", "r²SCAN+rVV10 points that relax a cluster (first steps chosen on PET-MAD-S v1.6.0, corrected to them), in the DFT code, 4 runs (50 atoms): 331 to 3,114 s each on 8 vCPUs (Intel Xeon).", "r²SCAN+rVV10 points that relax a cluster (first steps chosen on PET-OMat-S v1.0.0, corrected to them), in the DFT code, 3 runs (49 to 50 atoms): 76 to 2,651 s each on 8 vCPUs (AMD EPYC, Intel Xeon).", "r²SCAN+rVV10 points that relax a cluster, in the DFT code, 3 runs (49 to 50 atoms): 330 to 4,388 s each on 8 vCPUs (Intel Xeon).", "r²SCAN+rVV10 points that relax a cluster, with the search for lower states (first steps chosen on PET-MAD-S v1.6.0, corrected to them), in the DFT code (50 atoms): 405 s on 16 vCPUs (AMD EPYC).", "r²SCAN+rVV10 points that relax a cluster, with the search for lower states, in the DFT code, 4 runs (49 to 50 atoms): 234 to 2,063 s each on 16 vCPUs (AMD EPYC, Intel Xeon).", "PBEsol points that relax a cluster, with the search for lower states, in the DFT code, 2 runs (49 to 50 atoms): 337 to 746 s each on 16 vCPUs (AMD EPYC, Intel Xeon).", "rev-vdW-DF2 points that relax a cluster, with the search for lower states, in the DFT code, 2 runs (49 to 50 atoms): 303 to 1,311 s each on 16 vCPUs (AMD EPYC, Intel Xeon).", "HSE06+D3(BJ) single point of a cluster on its slab, with the search for lower states, in the DFT code, 2 runs (49 to 50 atoms): 72 to 153 s each on one H100.", "r²SCAN+rVV10 single points of a cluster lifted off its slab, with the search for lower states, in the DFT code (2 atoms): 270 s on 8 vCPUs (Intel Xeon).", "r²SCAN+rVV10 scan of a sheet's lattice constant in the DFT code (3 atoms): 17 s on 8 vCPUs (AMD EPYC).", "r²SCAN+rVV10 relaxation of a clean slab (48 atoms): 261 s on 16 vCPUs (AMD EPYC).", "test of whether clusters break a slab's bonds, on the learned potential PET-MAD-S v1.6.0 (52 atoms): 57 s on 4 vCPUs (AMD EPYC).", "test of whether clusters break a slab's bonds, on the learned potential PET-OMat-S v1.0.0 (52 atoms): 44 s on 4 vCPUs (Intel Xeon).", "drawing of a cluster's random starts, 14 runs (49 to 54 atoms): 2 to 5 s each on 4 vCPUs (AMD EPYC, Intel Xeon).", "PBEsol scan of a sheet's lattice constant in the DFT code (3 atoms): 14 s on 8 vCPUs (AMD EPYC).", "PBEsol relaxation of a clean slab, 2 runs (48 atoms): 10 to 59 s each on 16 vCPUs (AMD EPYC).", "rev-vdW-DF2 scan of a sheet's lattice constant in the DFT code (3 atoms): 22 s on 8 vCPUs (AMD EPYC).", "rev-vdW-DF2 relaxation of a clean slab, 2 runs (48 atoms): 15 to 73 s each on 16 vCPUs (AMD EPYC).", "r²SCAN+rVV10 single point of a clean slab, with the search for lower states, in the DFT code (48 atoms): 196 s on 16 vCPUs (AMD EPYC).", "r²SCAN+rVV10 states of a free atom in the DFT code (1 atoms): 146 s on 8 vCPUs (AMD EPYC).", "r²SCAN+rVV10 relaxation of a bulk metal in the DFT code (2 atoms): 12 s on 8 vCPUs (AMD EPYC).", "r²SCAN+rVV10 single point of a clean slab, for its band edges, in the DFT code (48 atoms): 8 s on one H100.", "PBEsol single point of a clean slab, with the search for lower states, in the DFT code (48 atoms): 48 s on 16 vCPUs (AMD EPYC).", "PBEsol states of a free atom in the DFT code (1 atoms): 24 s on 8 vCPUs (AMD EPYC).", "PBEsol relaxation of a bulk metal in the DFT code (2 atoms): 9 s on 8 vCPUs (AMD EPYC).", "rev-vdW-DF2 single point of a clean slab, with the search for lower states, in the DFT code (48 atoms): 58 s on 16 vCPUs (AMD EPYC).", "rev-vdW-DF2 states of a free atom in the DFT code (1 atoms): 72 s on 8 vCPUs (AMD EPYC).", "rev-vdW-DF2 relaxation of a bulk metal in the DFT code (2 atoms): 9 s on 8 vCPUs (AMD EPYC).", "HSE06+D3(BJ) single point of a clean slab, with the search for lower states, in the DFT code (48 atoms): 37 s on one H200.", "HSE06+D3(BJ) states of a free atom in the DFT code (1 atoms): 34 s on 8 vCPUs (AMD EPYC).", "HSE06+D3(BJ) single point of a clean slab, for its band edges, in the DFT code (48 atoms): 8 s on one H200."]}